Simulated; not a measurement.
{"series": "Pairs of an interstitial H with a defect on a site of Zr in polar Hf0.5Zr0.5O2 with its cations ordered, at the charge -2", "what_changes": "the partner", "about": "These values are gathered from the members' own records, and the series may have further members that aren't given here. A pair of members is compared in the methods that have both. The methods disagree on it if two put it in opposite orders, each by more than any stated margin, and it's otherwise too close to tell if one is within that margin. Signs are counted likewise. A percentage is null where the mean size is within the margin. Agreement between methods doesn't show that they're right.", "quantities": [{"quantity": "the relaxation volume with the Fermi level tied to the valence band's edge, in Å³", "methods_and_checks": ["Plane-wave PAW DFT, from supercells' stresses, with each method on its own lattice. Against measurements, and as a share of their mean size, HSE06 missed the volumes of 12 dopants in Si, Ge, GaAs and diamond by 20% on average, the pressure shifts of 16 levels in Si, Ge, GaAs and InP by 19%, and the traceless dipoles of 6 defects in Si and diamond by 26%, with every clear sign right. Most of those levels' shifts are largely the band's own. No other host was checked, and so no oxide or nitride."], "members": [{"member": "Al on a site of Zr", "HSE06": 1.5, "DD-r²SCAN": 1.1, "r²SCAN": 1.2}, {"member": "La on a site of Zr", "HSE06": 15.4, "DD-r²SCAN": 15.7, "r²SCAN": 15.7}, {"member": "Y on a site of Zr", "HSE06": 9.0, "DD-r²SCAN": 9.3, "r²SCAN": 9.2}], "agreement": {"margin": 0.7, "all methods": {"on_each_member's_sign": {"agree": 3, "disagree": 0}, "on_each_pair's_order": {"agree": 3, "disagree": 0}}, "DD-r²SCAN against HSE06": {"on_each_member's_sign": {"agree": 3, "disagree": 0}, "on_each_pair's_order": {"agree": 3, "disagree": 0}, "mean_difference": 0.0667, "mean_absolute_difference_as_percent_of_the_mean_size": 3.9, "mean_absolute_difference_in_changes_between_members_as_percent_of_their_mean_size": 5.0}, "r²SCAN against HSE06": {"on_each_member's_sign": {"agree": 3, "disagree": 0}, "on_each_pair's_order": {"agree": 3, "disagree": 0}, "mean_difference": 0.0667, "mean_absolute_difference_as_percent_of_the_mean_size": 3.1, "mean_absolute_difference_in_changes_between_members_as_percent_of_their_mean_size": 4.3}}}]}